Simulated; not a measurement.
{"interface": "coincidence interface of CoAl(110) with Si-terminated 3C-SiC(111)", "series": ["Clean interfaces of CoAl(110) with liners and caps", "Clean interfaces of conductors with Si-terminated 3C-SiC(111)"], "method": "Plane-wave PAW r²SCAN in our DFT code, at 0 K, with a smooth cutoff centred on 510 eV. The cell is a superlattice of 200 atoms and 90 Å², with no vacuum. The wire, CoAl, has its own lattice, and its partner is strained to fit. The atoms and the period were relaxed with 3×2 k-points in the plane and 0.25 eV of Gaussian smearing. The works are from single points with 5×4 k-points and 0.2 eV, extrapolated to no smearing, each with a search for lower electronic states, magnetic ones included. The superlattice's k-points are staggered along z on purpose, for which our DFT code can warn of an asymmetric mesh. A parted cell has 13 Å of vacuum and a dipole correction, and was shaken and relaxed, with the atoms at the superlattice's second interface held. No reconstruction of a bare face was searched for. r²SCAN+rVV10, PBEsol and RPBE are single points on those structures, scaled to their own volumes of CoAl.", "search": "The learned potentials PET-MAD-XS and PET-MAD proposed forms of a slab, in three independent searches. They made 112 relaxations and 176 short anneals, over translations of one crystal and over the number of CoAl formula units at the interface. DFT's low forms then had 4 anneals of 20 ps on another learned potential. The orientation and the partner's termination were chosen, and not searched. The interface was kept sharp, so mixing and reaction weren't tried. The wire's termination was chosen too, and it kept its formula, though a real interface may be richer in one of its elements. r²SCAN relaxed 8 of the forms. The lowest (on the finer mesh, where several were close), or a more symmetric one within 0.03 eV of it, was closed into the superlattice, whose second interface is as cut. That was relaxed again when shaken. Nothing there was over 0.05 eV lower.", "known_errors": "On the same structures of nine interfaces with small repeats and no magnetic metal, two of them with compound wires, VASP's r²SCAN (with rVV10 for one), on other k-points, gave works of separation within 0.05 J/m², and within 1.4%, of our DFT code's. In 12 interfaces with elemental wires that were drawn at random, and in five on SiO2, further anneals of twice the length, from another seed, found no form over 0.05 eV lower. No conductor's thickness was tested. A real liner is often amorphous, off its formula, oxidised or mixed with the wire, and a small cell has no widely spaced misfit dislocations.", "lab_check": "This sort missed its lab check, of works of adhesion. Differences between pairs were off by 1.35 J/m², or 143% of their measured size. Ours was the weakest of the one to three interfaces that we calculated for a pair. Those are at 0 K, and their bare faces can be far more reactive than real ones, while most measurements were made hot.", "doubts": ["Some of these results are doubtful; see the notes after them."], "works": {"about": "The work of adhesion parts the two materials, and leaves a perfect face of CoAl. It's also the work of separation. The last work parts the wire itself, and leaves its 16 nearest atoms in the cell on the partner, in the nearest minimum.", "work_of_adhesion_J_m2": {"r²SCAN": 3.33, "r²SCAN+rVV10": 3.8, "PBEsol": 3.94, "RPBE": 3.05}, "work_of_parting_within_the_wire_J_m2": {"r²SCAN": 3.91, "r²SCAN+rVV10": 4.4, "PBEsol": 4.3, "RPBE": 3.45}, "weaker_cut_by_the_works_of_separation_and_of_parting": {"between the materials": ["r²SCAN", "r²SCAN+rVV10", "PBEsol", "RPBE"]}}, "r²SCAN": {"surface_cells_of_wire_and_partner": [8, 11], "angle_between_their_shortest_lattice_vectors_deg": 12.4, "wire_strain_percent": 0, "partner_principal_strains_percent": [3.1, -3.3], "wire_thickness_A": 14.0, "partner_thickness_A": 10.4, "wire_atoms_in_a_full_layer": 16, "wire_atoms_added_at_the_interface": 0, "wires_outer_layers": [{"atoms": 16, "spacing_from_the_partners_first_layer_A": 2.28}], "pairs_across_the_interface": {"Al-C": {"shortest_A": 2.99}, "Al-Si": {"shortest_A": 2.51, "within_2.78_A": {"pairs_per_nm2": 7.8, "mean_A": 2.62}}, "Co-C": {"shortest_A": 2.82}, "Co-Si": {"shortest_A": 2.31, "within_2.84_A": {"pairs_per_nm2": 10.0, "mean_A": 2.46}}}, "layers": {"the wire's first layer": {"Al": {"atoms": 8, "bader_charge_e": 1.92, "hirshfeld_moment_muB": -0.01, "range_of_heights_A": 0.07}, "Co": {"atoms": 8, "bader_charge_e": -1.68, "hirshfeld_moment_muB": 0.2, "mean_size_of_those_moments_muB": 0.68, "range_of_heights_A": 0.25}}, "the partner's first layer": {"Si": {"atoms": 11, "bader_charge_e": 1.99, "hirshfeld_moment_muB": 0.0, "range_of_heights_A": 0.21}}, "the wire's middle": {"Al": {"atoms": 8, "bader_charge_e": 2.1, "hirshfeld_moment_muB": 0.0}, "Co": {"atoms": 8, "bader_charge_e": -2.11, "hirshfeld_moment_muB": -0.35}}, "the partner's middle": {"C": {"atoms": 22, "bader_charge_e": -2.88, "hirshfeld_moment_muB": 0.0}, "Si": {"atoms": 22, "bader_charge_e": 2.88, "hirshfeld_moment_muB": 0.0}}}, "work_functions_of_the_bare_faces_eV": {"wire": 4.98}, "sum_of_the_sizes_of_the_atoms_moments_muB": {"joined": 27.8, "parted between the materials": 42.2, "parted within the wire": 36.1}, "with_more_or_fewer_of_the_wires_atoms": {"about": "These are on the relaxations' mesh, with atoms taken from or given to bulk CoAl. The search's slabs have only about 8 Å of the wire, with a free face, and could slide and rebuild.", "lowest_slab_found_by_atoms_added_eV": {"-2": 1.74, "0": 0.0, "+14": 1.65, "+16": 1.81}}}, "structure": {"about": "The superlattice's repeat, relaxed in r²SCAN, in Å. The interface is at z = 12.17, with the wire below it, and x is the wire's [001].", "cell": [[0.0, -7.985, 0.0], [11.292, 0.0, 0.0], [0.171, -0.129, 24.348]], "atoms": ["Al 1.803 -1.981 0.958", "Al 10.256 -1.937 0.977", "Al 1.794 -5.976 1.022", "Al 4.620 -5.977 1.027", "Co 3.217 -3.996 1.031", "Co 0.384 -3.948 1.031", "Co 0.381 -7.970 1.035", "Co 3.195 -7.983 1.043", "Al 10.251 -5.936 1.043", "Al 7.421 -5.940 1.044", "Co 6.007 -7.936 1.047", "Al 4.635 -1.976 1.052", "Al 7.448 -1.936 1.052", "Co 8.837 -7.917 1.053", "Co 6.052 -3.980 1.070", "Co 8.857 -3.911 1.072", "Co 0.388 -1.964 3.011", "Al 1.791 -7.962 3.020", "Al 1.795 -3.961 3.020", "Co 3.201 -1.976 3.026", "Al 10.267 -7.950 3.027", "Al 10.270 -3.946 3.031", "Co 8.857 -1.947 3.032", "Al 4.607 -7.956 3.034", "Co 0.382 -5.953 3.034", "Al 4.615 -3.968 3.035", "Co 3.199 -5.962 3.037", "Al 7.436 -7.944 3.041", "Co 6.028 -1.963 3.044", "Co 6.026 -5.958 3.045", "Co 8.855 -5.949 3.047", "Al 7.446 -3.953 3.048", "Al 1.791 -1.964 5.023", "Al 10.270 -1.961 5.024", "Co 0.383 -7.951 5.025", "Co 3.200 -7.953 5.026", "Co 0.384 -3.959 5.027", "Co 3.201 -3.960 5.029", "Al 4.611 -1.965 5.029", "Co 8.857 -3.958 5.031", "Co 6.028 -3.959 5.032", "Al 7.444 -1.961 5.032", "Co 8.856 -7.951 5.032", "Co 6.026 -7.952 5.033", "Al 1.790 -5.955 5.033", "Al 4.614 -5.956 5.035", "Al 10.264 -5.955 5.037", "Al 7.442 -5.955 5.041", "Co 8.859 -1.968 7.017", "Al 4.616 -7.948 7.020", "Co 6.029 -1.966 7.020", "Al 4.613 -3.957 7.022", "Al 7.444 -7.950 7.023", "Al 1.788 -3.955 7.024", "Co 0.385 -1.959 7.024", "Co 3.201 -1.958 7.025", "Al 7.445 -3.966 7.025", "Al 1.790 -7.949 7.025", "Al 10.267 -3.963 7.026", "Co 3.201 -5.950 7.027", "Al 10.266 -7.950 7.028", "Co 6.028 -5.953 7.034", "Co 0.377 -5.956 7.040", "Co 8.856 -5.960 7.045", "Co 6.033 -7.948 8.983", "Co 3.207 -7.936 8.987", "Co 3.194 -3.937 8.994", "Co 6.030 -3.965 8.994", "Co 8.865 -3.981 8.997", "Co 8.854 -7.966 8.999", "Co 0.379 -3.953 9.012", "Co 0.379 -7.949 9.019", "Al 7.448 -1.967 9.024", "Al 10.290 -1.964 9.039", "Al 4.609 -1.953 9.044", "Al 1.763 -5.947 9.045", "Al 4.611 -5.951 9.050", "Al 1.804 -1.950 9.069", "Al 7.454 -5.968 9.084", "Al 10.252 -5.966 9.105", "Al 4.608 -3.967 10.950", "Al 7.439 -3.919 10.954", "Co 8.916 -2.001 10.966", "Al 1.826 -7.941 10.982", "Al 4.633 -7.939 10.988", "Al 1.803 -3.949 10.996", "Co 3.084 -5.936 10.997", "Co 6.046 -1.952 10.997", "Al 7.426 -8.014 11.009", "Al 10.261 -3.922 11.009", "Al 10.230 -8.003 11.017", "Co 5.996 -5.972 11.063", "Co 0.455 -1.944 11.109", "Co 3.246 -1.905 11.116", "Co 0.310 -5.950 11.144", "Co 8.830 -6.019 11.218", "Si 2.266 -5.904 13.206", "Si 9.327 -2.254 13.220", "Si 6.294 -1.589 13.268", "Si 5.322 -6.596 13.274", "Si 1.109 -2.927 13.304", "Si 10.426 -5.228 13.309", "Si 3.254 -0.906 13.335", "Si 8.408 -7.320 13.360", "Si 0.183 -0.158 13.382", "Si 4.219 -3.653 13.406", "Si 7.316 -4.503 13.413", "C 0.527 -6.386 13.926", "C 3.600 -7.123 13.926", "C 10.706 -3.465 13.928", "C 6.669 -7.827 13.940", "C 2.495 -4.167 13.941", "C 9.732 -0.560 13.975", "C 7.658 -2.753 13.981", "C 5.584 -4.891 14.010", "C 8.711 -5.633 14.035", "C 1.535 -1.281 14.044", "C 4.616 -1.990 14.072", "Si 10.725 -3.445 15.833", "Si 3.576 -7.079 15.839", "Si 0.496 -6.344 15.842", "Si 2.516 -4.159 15.843", "Si 6.650 -7.801 15.851", "Si 7.665 -2.719 15.869", "Si 9.721 -0.538 15.869", "Si 5.602 -4.879 15.893", "Si 1.516 -1.267 15.903", "Si 8.702 -5.615 15.903", "Si 4.601 -1.981 15.917", "C 0.806 -4.618 16.464", "C 3.883 -5.347 16.475", "C 1.852 -7.523 16.484", "C 11.073 -1.730 16.485", "C 10.069 -6.800 16.489", "C 6.974 -6.075 16.495", "C 8.004 -0.995 16.503", "C 9.027 -3.892 16.504", "C 2.876 -2.453 16.513", "C 4.938 -0.260 16.519", "C 5.958 -3.166 16.533", "Si 0.816 -4.597 18.360", "Si 1.837 -7.497 18.368", "Si 3.885 -5.326 18.369", "Si 11.067 -1.708 18.372", "Si 10.057 -6.771 18.376", "Si 9.033 -3.876 18.381", "Si 6.971 -6.056 18.385", "Si 2.867 -2.429 18.388", "Si 7.997 -0.972 18.405", "Si 4.925 -0.241 18.409", "Si 5.956 -3.141 18.410", "C 2.175 -5.784 18.983", "C 11.401 -7.968 18.984", "C 1.145 -2.872 18.988", "C 10.398 -5.043 18.995", "C 5.251 -6.502 19.006", "C 8.340 -7.230 19.010", "C 7.316 -4.328 19.012", "C 3.191 -0.700 19.013", "C 4.244 -3.607 19.016", "C 9.349 -2.166 19.027", "C 6.288 -1.425 19.084", "Si 11.397 -7.940 20.865", "Si 1.170 -2.855 20.873", "Si 7.318 -4.336 20.881", "Si 2.158 -5.776 20.886", "Si 5.222 -6.462 20.889", "Si 10.427 -5.053 20.891", "Si 3.169 -0.682 20.899", "Si 4.214 -3.563 20.903", "Si 8.348 -7.167 20.909", "Si 9.378 -2.169 20.918", "Si 6.267 -1.385 21.010", "C 2.511 -4.039 21.422", "C 0.458 -6.233 21.477", "C 8.708 -5.460 21.512", "C 3.522 -6.948 21.523", "C 9.653 -0.448 21.529", "C 10.777 -3.290 21.541", "C 1.432 -1.126 21.543", "C 5.604 -4.782 21.549", "C 6.612 -7.584 21.557", "C 4.519 -1.827 21.570", "C 7.637 -2.628 21.682", "Co 0.531 -2.124 23.276", "Co 8.927 -1.931 23.301", "Co 6.162 -6.095 23.320", "Al 1.920 -0.124 23.339", "Al 4.768 -0.135 23.350", "Al 2.008 -4.140 23.379", "Co 3.595 -2.168 23.408", "Al 10.365 -7.973 23.413", "Al 10.442 -4.088 23.417", "Co 3.397 -6.191 23.425", "Al 7.545 -8.007 23.426", "Al 7.655 -4.025 23.441", "Al 4.880 -4.143 23.447", "Co 8.941 -5.974 23.466", "Co 0.526 -6.105 23.470", "Co 6.269 -2.085 23.478"]}, "notes_on_the_results": {"doubts": ["The superlattice has an electronic state 1.81 eV below the one in which it was relaxed. The works take that state, with no new relaxation.", "For the superlattice our DFT code warned of changed_order (in r²SCAN+rVV10), lost_moment (in PBEsol and RPBE) and unconfirmed_state (in r²SCAN+rVV10).", "For the parted cell our DFT code warned of changed_order (in RPBE), lost_moment (in PBEsol and RPBE), unconfirmed_state (in RPBE) and unfinished_search (in r²SCAN and r²SCAN+rVV10).", "For the cell that is parted in the wire our DFT code warned of changed_order (in RPBE), lost_moment (in PBEsol and RPBE) and unconfirmed_state (in r²SCAN, r²SCAN+rVV10, PBEsol and RPBE)."]}, "run_times": ["search for the interface's forms with the learned potentials PET-MAD-XS and PET-MAD, 3 runs (152 atoms): 973 to 1,631 s each on 16 vCPUs (AMD EPYC).", "r²SCAN relaxation of a bulk crystal, in our DFT code, 2 runs (2 to 8 atoms): 8 to 11 s each on 8 vCPUs (AMD EPYC).", "r²SCAN relaxation, in our DFT code, 6 runs (150 to 168 atoms): 77 to 176 s each on 16 vCPUs (AMD EPYC).", "anneals by molecular dynamics, and relaxations with a learned potential, and not DFT (152 atoms): 363 s on one shared H100.", "r²SCAN relaxation, in our DFT code, 9 runs (152 to 200 atoms): 10 to 35 s each on one H200.", "search for the second interface's translation with the learned potential PET-MAD (200 atoms): 326 s on 8 vCPUs (AMD EPYC).", "r²SCAN single point, in our DFT code, 5 runs (200 atoms): 284 to 562 s each on one H200.", "r²SCAN+rVV10 relaxation of a bulk crystal, in our DFT code (2 atoms): 11 s on 8 vCPUs (AMD EPYC).", "r²SCAN+rVV10 single point, in our DFT code, 3 runs (200 atoms): 264 to 620 s each on one H200.", "PBEsol relaxation of a bulk crystal, in our DFT code (2 atoms): 10 s on 8 vCPUs (AMD EPYC).", "PBEsol single point, in our DFT code, 3 runs (200 atoms): 47 to 238 s each on one H200.", "RPBE relaxation of a bulk crystal, in our DFT code (2 atoms): 9 s on 8 vCPUs (AMD EPYC).", "RPBE single point, in our DFT code, 2 runs (200 atoms): 150 to 349 s each on one H100.", "RPBE single point, in our DFT code (200 atoms): 178 s on one H200."]}